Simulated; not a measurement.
{"formula": "Rb2CeP2S7", "space_group": "C2", "property": "relaxed structure and formation energy", "method": {"name": "r²SCAN+rVV10", "program": "dft", "known_error": "On compounds with a large volume per atom in our tests, it missed measured formation enthalpies by 0.06 eV per atom and volumes by 1.7% on average. Its competing phases and elements may have used any of our builds. Put on one zero, their energies agreed within 0.13 meV per atom in nine of ten, but about one magnetic run in fifty ended in another state."}, "notes": ["The hull is built from a list of measured and predicted phases of these elements, in the same method. Most of those were relaxed by a learned potential and then loosely by DFT, which in a few left the potential's cell as it was.", "A label such as Rb1 counts that element's sites, in the structure's order.", "The formation energy is relative to bcc Rb, fcc Ce, black P (measured enthalpies usually start from red P or else from white P, which lies higher) and orthorhombic S₈.", "Our list of phases has no other structure of this formula, so none was compared.", "r²SCAN leaves the 4f electron of trivalent Ce at the Fermi level, which can make an insulator a metal. A partly filled 4f shell has several states in r²SCAN, and a calculation can end in one that is up to 0.1 eV per atom above the lowest.", "r²SCAN+rVV10 can choose the wrong magnetic order, or give one to a crystal that really has none.", "The moment on Ce is the spin alone, without the orbital moment, which opposes the spin and is usually larger."], "caution": "Some of these results are doubtful; see the notes after them.", "structure": {"cell": {"a": 22.787, "b": 6.771, "c": 8.805, "beta": 100.77}, "sites": [["Rb", "4c", 0.0307, 0, 0.2671], ["Rb", "4c", 0.1969, 1.0095, 0.8638], ["Ce", "4c", 0.1562, 0.5162, 0.4523], ["P", "4c", 0.0292, 0.5001, 0.6159], ["P", "4c", 0.2025, 0.9772, 0.2751], ["S", "4c", 0.0258, 0.5003, 0.2311], ["S", "4c", 0.0796, 0.7481, 0.6143], ["S", "4c", 0.0809, 0.2565, 0.6099], ["S", "4c", 0.155, 0.2255, 0.2029], ["S", "4c", 0.1582, 0.7391, 0.1676], ["S", "4c", 0.2144, 0.4993, 0.7766], ["S", "4c", 0.2123, 0.9282, 0.5095]], "relaxed_in": "r²SCAN+rVV10", "before_relaxation": {"source": "a guess, made by putting other elements into another crystal's structure, and relaxing or resizing it with learned potentials", "space_group": "C2", "cell": {"a": 23.161, "b": 6.841, "c": 9.363, "beta": 90.32}, "sites": [["Rb", "4c", 0.047, 0, 0.2897], ["Rb", "4c", 0.1964, 0.9847, 0.8701], ["Ce", "4c", 0.1597, 0.5137, 0.4645], ["P", "4c", 0.0213, 0.501, 0.6065], ["P", "4c", 0.2175, 0.9736, 0.2923], ["S", "4c", 0.0438, 0.5001, 0.254], ["S", "4c", 0.0714, 0.7444, 0.6086], ["S", "4c", 0.0729, 0.262, 0.6048], ["S", "4c", 0.1762, 0.2215, 0.2282], ["S", "4c", 0.1781, 0.7396, 0.1987], ["S", "4c", 0.1981, 0.485, 0.7629], ["S", "4c", 0.2127, 0.9284, 0.5094]]}}, "values": {"formation_energy_eV_per_atom": -1.221, "energy_above_hull_meV_per_atom": 9, "cohesive_energy_eV_per_atom": 4.11, "band_gap_eV": 0.92, "gap_is_direct": true, "least_direct_gap_eV": 0.92, "density_g_per_cm3": 2.97, "volume_Å3_per_atom": 27.81, "magnetic_order": "ferromagnetic", "kind_of_order_is_decided_in_this_method": false, "net_moment_μB_per_formula_unit": 1.0, "dimensions_of_bonding": 3, "is_polar": true, "nearest_neighbours_Å": {"P–S": 2.0, "Ce–S": 2.91, "Rb–S": 3.25}, "neighbours": {"Rb1": "8 S at 3.36 to 3.64 Å [1 more S at 4.32 Å]", "Rb2": "10 S at 3.25 to 4.02 Å", "Ce": "8 S at 2.91 to 3.24 Å", "P1": "3 S (1 at 2.00, 1 at 2.03 and 1 at 2.04 Å) and 1 P at 2.22 Å", "P2": "4 S (1 at 2.03, 2 at 2.04 and 1 at 2.06 Å)", "S1": "1 P at 2.00 Å, 1 Ce at 3.24 Å and 2 Rb at 3.40 Å", "S2, S3, S5 and S6": "1 P at 2.03 to 2.04 Å, 1 Ce at 2.91 to 2.98 Å and 3 Rb at 3.36 to 3.71 Å", "S4": "1 P at 2.04 Å, 1 Ce at 2.95 Å and 3 Rb (1 at 3.36, 1 at 3.61 and 1 at 4.02 Å)", "S7": "1 P at 2.06 Å, 2 Ce at 3.01 and 3.07 Å and 1 Rb at 3.25 Å"}, "shortest_distances_of_other_pairs_Å": {"Ce–P": 3.47, "Rb–P": 3.61}, "lowest_mixture_of_other_formulas": [{"formula": "Rb3CeP2S8", "space_group": "P2_1", "share_of_atoms": 0.583, "formation_energy_eV_per_atom": -1.274, "structure_is_by_analogy": true}, {"formula": "RbCeP2S6", "space_group": "P2_1/c", "share_of_atoms": 0.417, "formation_energy_eV_per_atom": -1.169, "structure_is_by_analogy": true}], "energy_above_that_mixture_meV_per_atom": 9}, "notes_on_the_results": {"notes": ["DFT reaches this structure both by itself and after a learned potential has taken the relaxation's first steps. No distortion of lower symmetry was looked for, except any that an order of spins or orbitals brings, so the crystal may be unstable against one.", "The crystal's relaxation moved far from the starting structure.", "Through its 8 S, Ce shares edges with 3 P, and corners with 2 Ce and 2 P. Through its 3 S, P1 shares an edge with 1 Ce, and a corner with 1 Ce. Through its 4 S, P2 shares edges with 2 Ce, and a corner with 1 Ce. That count leaves out Rb.", "The magnetic order is undecided, since the lowest states are too close to rank with confidence.", "The gap depends on the order: in r²SCAN+rVV10 and on the same k-points, another state, with opposed spins and no net moment, has a gap that is 0.07 eV wider.", "The band gap is direct, at the zone-boundary point k = (1, 0, −0.5). Both edges of the gap belong to the majority spin. The valence bands are as high at the zone-boundary point k = (1, 0, 0), to within 0.01 eV. Here k is in the reciprocal axes of the conventional cell.", "Beside the open 4f shell of trivalent Ce, the gap in r²SCAN+rVV10 usually opens at the 4f levels, and one of this size was typically a third of HSE06's in our tests."]}, "run_times": {"relaxation_and_ground_state": ["The learned potential PET-MAD, first guess at the structure, which DFT may not use (24 atoms): 12 s on 4 vCPUs (Intel Xeon).", "r²SCAN+rVV10 single point, 21 runs (spin-polarised): from 57 s (24 atoms, 24 k-points, light settings) to 9.6 min (24 atoms, 72 k-points) on 16 vCPUs, summing to 86 min.", "r²SCAN+rVV10 single point, 2 runs (spin-polarised): 5.9 min (24 atoms, 144 k-points) and 1.9 h (48 atoms, 72 k-points) on 32 vCPUs.", "r²SCAN+rVV10 relaxation, with its SCF unconverged, 4 runs (24 atoms, spin-polarised): from 3.0 min (15 k-points) to 5.4 min (36 k-points) on 16 vCPUs (AMD EPYC), summing to 18 min.", "r²SCAN+rVV10 relaxation, 2 runs (24 atoms, 36 k-points, spin-polarised): 4.8 min (2 steps) and 34 min (12 steps) on 32 vCPUs (Intel Xeon).", "r²SCAN+rVV10 relaxation, 2 runs (24 atoms, 15 k-points, spin-polarised): 5.2 min (2 steps) and 32 min (14 steps) on 16 vCPUs (AMD EPYC).", "r²SCAN+rVV10 single point, 10 runs: from 10 s (24 atoms, 25 k-points, light settings) to 20 min (96 atoms, 36 k-points, spin-polarised) on 16 vCPUs, summing to 41 min.", "r²SCAN+rVV10 single point, with its SCF unconverged, 2 runs (spin-polarised): 10 min (24 atoms, 144 k-points) and 34 min (48 atoms, 72 k-points) on 16 vCPUs (AMD EPYC).", "r²SCAN+rVV10 single point with band energies, 2 runs (24 atoms, 144 k-points, spin-polarised): 12 min (bands at 79 k-points) and 12 min (bands at 22 k-points) on 16 vCPUs (AMD EPYC).", "Together these used 152 vCPU-hours."]}}